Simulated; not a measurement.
{"subject": "Segregation of Re to the Σ3 (111)[1-10] symmetric tilt boundary of W (bcc)", "series": ["Guests at the Σ3 (111)[1-10] symmetric tilt boundary of W (bcc), in which the guest changes", "Re at the grain boundaries of W (bcc), in which the boundary changes", "Re at the Σ3 (111)[1-10] symmetric tilt boundary of bcc metals, in which the host changes"], "method": "Plane-wave PAW r²SCAN, at a cutoff of 420 eV, with no spin–orbit coupling, zero-point energy or entropy. The periodic cell has 120 sites and one guest for every 0.70 nm² of the boundary, 9.0 Å from its images. Its size is fixed, and its second boundary, whose atoms are held, is 14.1 Å away. The learned potential PET-MAD proposed forms at the boundary from 16 starts. r²SCAN relaxed 6 of those forms, mostly the likeliest to be lowest. The perfect crystal, in a cell of 128 sites, was searched likewise. The starts had the guest both on sites and in holes, and an atom that it replaces goes to the perfect crystal. A guest beside a vacancy wasn't tried, and a large one may lie lower there. Relaxations ran to 0.015 eV/Å, looser than the program's default, on 6 k-points with a Gaussian smearing of 0.25 eV. Each energy is a single point on 30 k-points, at a smearing of 0.15 eV, with a search for lower electronic states, extrapolated to no smearing. In those the program solves a few k-points and interpolates to the rest, which isn't its default, and the search's trials take a coarser mesh. The other cells' meshes are about as dense. The other methods are such single points on r²SCAN's lowest structures, scaled to their own volume of W: PBEsol (330 eV, lengths × 0.9952) and RPBE (330 eV, lengths × 1.0091). Neighbours are an element's atoms up to 1.25 times as far as its nearest. A segregation energy is a form's energy less that of the guest's lowest form in the perfect crystal, so a negative one means that the boundary binds it. Whether the guest would dissolve or precipitate isn't tested.", "known_errors": "In our tests on 14 cases in metals, twice the area moved the lowest segregation energy by 0.04 eV on average (6% of the mean size, and at most 0.20 eV), and the change in the work of separation by 0.05 eV on average (5% of the mean size, and at most 0.39 eV). Harder searches on other potentials found a form over 0.05 eV lower, in the bulk or at the boundary, in none of 40 random cases, and on the faces in 1 of 40.", "lab_check": "This sort missed its lab check, of segregation energies in metals. Differences between guests' enthalpies in one metal were off by 0.43 eV, or 139% of their measured size. The median of three of our higher-energy boundaries stood for a polycrystal. Ours is the lowest site's energy at 0 K, while a measurement is made hot, and averages over many sites.", "clean_boundary": {"method": "r²SCAN", "crystal": "bcc", "sigma": 3, "disorientation_deg": 60.0, "energy_J_m2": 2.584, "excess_volume_A": 0.36, "work_of_separation_J_m2": 5.09, "roomiest_hole_radius_A": 2.16, "roomiest_hole_radius_in_the_bulk_A": 1.77, "repeat_in_coincidence_cells": 1, "found_by": "A search of 3,312 trials on interatomic potentials, ranked by the learned PET-MAD, varied the grains' slide, the boundary's number of atoms and its repeat, at the crystal's composition. r²SCAN relaxed the lowest candidates, and this is the lowest of those that ended soundly, or the simplest that ties with it. Another form lies within 3% of its energy."}, "in_the_perfect_crystal": [{"form": "in place of W", "r²SCAN": {"site_without_the_guest": {"neighbours": "14 W at a mean 2.92 Å", "Voronoi_volume_A3": 15.9}, "guest_to_neighbours_A": {"W": [2.74, 2.74, 2.74, 2.74, 2.74, 2.74, 2.74, 2.74, 3.16, 3.16, 3.16, 3.16, 3.16, 3.16]}, "guest_Voronoi_volume_A3": 15.8, "largest_move_of_the_host_A": 0.01, "guest_Bader_charge_e": -0.71}}], "at_the_boundary": [{"form": "in place of W, 1.2 Å from the plane (the tightest site)", "such_places_per_nm2": 11.5, "r²SCAN": {"site_without_the_guest": {"neighbours": "11 W at a mean 2.82 Å", "Voronoi_volume_A3": 16.0}, "guest_to_neighbours_A": {"W": [2.48, 2.58, 2.66, 2.66, 2.66, 2.89, 2.89, 2.89, 3.04, 3.04, 3.04]}, "guest_Voronoi_volume_A3": 15.7, "largest_move_of_the_host_A": 0.06, "guest_Bader_charge_e": -0.88, "segregation_energy_eV": -0.73}}, {"form": "in place of W, 2.0 Å from the plane", "such_places_per_nm2": 11.5, "r²SCAN": {"site_without_the_guest": {"neighbours": "13 W at a mean 2.96 Å", "Voronoi_volume_A3": 17.4}, "guest_to_neighbours_A": {"W": [2.68, 2.68, 2.68, 2.69, 2.73, 2.73, 2.73, 3.16, 3.16, 3.16, 3.28, 3.28, 3.29]}, "guest_Voronoi_volume_A3": 17.1, "largest_move_of_the_host_A": 0.04, "guest_Bader_charge_e": -0.64, "segregation_energy_eV": -0.33}}, {"form": "in place of W, on the plane (the roomiest site)", "such_places_per_nm2": 5.75, "r²SCAN": {"site_without_the_guest": {"neighbours": "14 W at a mean 3.05 Å", "Voronoi_volume_A3": 19.1}, "guest_to_neighbours_A": {"W": [2.86, 2.86, 2.86, 2.86, 2.86, 2.86, 2.89, 2.89, 3.26, 3.26, 3.26, 3.26, 3.26, 3.26]}, "guest_Voronoi_volume_A3": 18.8, "largest_move_of_the_host_A": 0.02, "guest_Bader_charge_e": -0.49, "segregation_energy_eV": -0.25}}, {"form": "in place of W, 2.9 Å from the plane", "such_places_per_nm2": 11.5, "r²SCAN": {"site_without_the_guest": {"neighbours": "14 W at a mean 2.92 Å", "Voronoi_volume_A3": 16.1}, "guest_to_neighbours_A": {"W": [2.73, 2.74, 2.74, 2.74, 2.75, 2.75, 2.75, 2.91, 3.07, 3.07, 3.07, 3.17, 3.17, 3.17]}, "guest_Voronoi_volume_A3": 15.9, "largest_move_of_the_host_A": 0.02, "guest_Bader_charge_e": -0.63, "segregation_energy_eV": -0.16}}, {"form": "interstitial, on the plane", "such_places_per_nm2": 5.75, "r²SCAN": {"nearest_site_of_the_clean_cell_A": 2.0, "guest_to_neighbours_A": {"W": [2.35, 2.35, 2.65, 2.65, 2.65, 2.9, 2.9, 2.9, 2.9, 2.9, 2.9]}, "guest_Voronoi_volume_A3": 14.2, "largest_move_of_the_host_A": 0.35, "guest_Bader_charge_e": -0.83, "segregation_energy_eV": 0.46}}, {"form": "on a site of W, whose atom it has pushed into a hole, 2.0 Å from the plane", "such_places_per_nm2": 11.5, "r²SCAN": {"site_without_the_guest": {"neighbours": "13 W at a mean 2.96 Å", "Voronoi_volume_A3": 17.4}, "guest_off_that_site_A": 0.5, "guest_to_neighbours_A": {"W": [2.33, 2.46, 2.65, 2.65, 2.66, 2.87, 2.87, 2.88]}, "guest_Voronoi_volume_A3": 14.6, "largest_move_of_the_host_but_for_the_pushed_atom_A": 0.26, "guest_Bader_charge_e": -0.79, "segregation_energy_eV": 0.83}}], "lowest_form": {"segregation_energy_eV": {"r²SCAN": -0.73, "PBEsol": -0.71, "RPBE": -0.69}, "agreement": "The methods agree on the sign. In r²SCAN, PBEsol and RPBE the boundary binds the guest. They span 0.04 eV, or 5% of the largest."}, "cohesion": {"method": "The cell is parted at the weakest cut that was found for the clean boundary (others may be as weak) by 13 Å of vacuum, with a dipole correction, and relaxed. The change in the work of separation is the guest's energy on the faces less that in its lowest form at the boundary (Rice and Wang's measure), so a positive one strengthens it and a negative one embrittles it. This is ideal brittle parting, with no plasticity, and it matters only as far as the guest gathers there. r²SCAN relaxed 3 of the potential's forms on the faces.", "lab_check": "This sort passed its lab check, of the sign of a guest's effect on cohesion in metals. Most of those measurements are loose, and the size of the change is unchecked.", "with_the_guest_in_its_lowest_form_on_or_just_under_either_face": {"form": "in place of W, 0.8 Å beneath the outermost plane of a face, though open to the vacuum", "r²SCAN": {"site_without_the_guest": {"neighbours": "10 W at a mean 2.81 Å"}, "guest_to_neighbours_A": {"W": [2.61, 2.65, 2.66, 2.66, 2.67, 2.67, 2.67, 3.11, 3.11, 3.11]}, "largest_move_of_the_host_A": 0.05, "guest_Bader_charge_e": -0.8, "change_in_work_function_eV": -0.06, "segregation_energy_eV": -0.6}, "change_in_work_of_separation_eV_per_guest": {"r²SCAN": 0.13, "PBEsol": 0.17, "RPBE": 0.13}, "at_this_coverage": {"r²SCAN": {"J_m2": 0.03, "percent_of_the_clean_work": 0.6}}, "agreement": "The methods agree on the sign. In r²SCAN, PBEsol and RPBE it raises the work of separation of the boundary. They span 0.04 eV, or 24% of the largest."}, "with_the_guest_left_where_that_cut_finds_it": "the same form"}, "structure": {"about": "The lowest form at the boundary, relaxed in r²SCAN, in Å, from the guest outwards. The boundary is normal to z.", "cell": [[8.963, 0.0, 0.0], [4.482, 7.762, 0.0], [0.0, 0.0, 28.16]], "atoms": "Re 0.00 0.00 0.00; W 0.00 0.00 2.48; W 0.00 0.00 -2.58; W 2.23 1.29 -0.68; W 0.00 -2.58 -0.68; W -2.23 1.29 -0.68; W 2.23 -1.29 1.30; W 0.00 2.58 1.30; W -2.24 -1.29 1.30; W 2.24 -1.29 -1.60; W -2.24 -1.29 -1.60; W 0.00 2.58 -1.60; W 2.23 1.29 3.28; W 0.00 -2.58 3.28; W -2.24 1.29 3.28; W 0.00 -2.58 -3.45; W 2.24 1.29 -3.45; W -2.24 1.29 -3.45; W -2.24 3.88 0.05; W 2.24 3.88 0.05; W -4.48 0.00 0.05; W 2.23 -1.29 4.19; W 0.00 2.58 4.19; W -2.24 -1.29 4.19; W 2.24 -1.29 -4.36; W -2.24 -1.29 -4.36; W 0.00 2.59 -4.36; W 0.00 0.00 5.14; W 4.48 0.00 2.53; W 2.23 3.88 2.53; W 4.48 0.01 -2.56; W 2.24 3.88 -2.56; W -4.48 -2.59 -0.69; W 0.00 0.00 -5.30; W 4.48 2.59 1.29; W 4.48 2.59 -1.61; W -4.49 -2.59 3.29; W -4.48 -2.58 -3.45; W 2.24 1.30 6.04; W 0.00 -2.58 6.04; W -2.24 1.30 6.04; W 4.48 2.59 4.19; W 0.00 -2.58 -6.20; W 2.24 1.30 -6.20; W -2.24 1.30 -6.20; W 4.48 2.59 -4.36; W 4.48 0.00 5.15; W 2.24 -3.88 5.15; W -2.24 -3.88 5.15; W 2.24 -3.88 -5.29; W -2.24 -3.88 -5.29; W 4.48 0.00 -5.29; W 2.24 -1.29 6.94; W -2.24 -1.29 6.94; W 0.00 2.59 6.94; W 2.24 -1.29 -7.13; W -2.24 -1.29 -7.13; W 0.00 2.59 -7.13; W 0.00 0.00 7.87; W -4.49 -2.59 6.04; W 0.00 0.00 -8.04; W -4.48 -2.58 -6.19; W 6.72 3.88 2.53; W 6.72 3.88 -2.56; W 4.48 2.59 6.94; W 4.48 2.59 -7.13; W 2.24 -3.88 7.88; W 4.48 0.00 7.88; W -2.24 -3.88 7.88; W 0.00 -2.58 8.78; W 2.24 1.30 8.78; W -2.24 1.30 8.78; W 2.24 -3.88 -8.03; W -2.24 -3.88 -8.03; W 4.48 0.00 -8.03; W 0.00 -2.58 -8.93; W 2.24 1.30 -8.93; W -2.24 1.30 -8.93; W 2.24 -1.29 9.71; W -2.24 -1.29 9.71; W 0.00 2.59 9.71; W -4.49 -2.58 8.78; W 2.24 -1.29 -9.88; W -2.24 -1.29 -9.88; W 0.00 2.59 -9.88; W -4.48 -2.58 -8.93; W 0.00 0.00 10.62; W 0.00 0.01 -10.79; W 4.48 2.59 9.71; W 4.48 2.59 -9.88; W 2.24 -3.88 10.62; W 4.48 0.00 10.62; W -2.24 -3.88 10.62; W 2.24 -3.87 -10.79; W -2.24 -3.87 -10.79; W 4.48 0.01 -10.79; W 0.00 -2.58 11.51; W 2.24 1.30 11.51; W -2.24 1.30 11.51; W 0.00 -2.58 -11.54; W 2.24 1.30 -11.54; W -2.24 1.30 -11.54; W -4.48 -2.58 11.51; W -4.48 -2.58 -11.54; W 2.24 -1.29 12.47; W -2.24 -1.29 12.47; W 0.00 2.59 12.47; W 2.24 -1.29 -12.79; W -2.24 -1.29 -12.79; W 0.00 2.59 -12.79; W 0.00 0.01 13.37; W 4.48 2.59 12.47; W 4.48 2.59 -12.79; W 2.24 -3.87 13.37; W -2.24 -3.87 13.37; W 4.48 0.01 13.37; W 0.00 -2.58 -14.03; W 2.24 1.30 -14.03; W -2.24 1.30 -14.03; W -4.48 -2.58 -14.03"}, "run_times": ["relaxations with the learned potential PET-MAD, which propose the guest's sites, 3 runs (120 to 128 atoms): 61 to 97 s each on 16 vCPUs (AMD EPYC).", "r²SCAN relaxation, 17 runs (120 to 129 atoms): 121 to 1,145 s each on 8 vCPUs (AMD EPYC, Intel Xeon).", "r²SCAN single point, with a search for lower electronic states, in the DFT code, 9 runs (120 to 128 atoms): 279 to 1,695 s each on 16 vCPUs (AMD EPYC, AMD EPYC 9755, Intel Xeon).", "r²SCAN single point, with a search for lower electronic states, in the DFT code (128 atoms): 41 s on one H200.", "PBEsol stresses of the perfect crystal, for its lattice, in the DFT code (1 atoms): 4 s on 16 vCPUs (AMD EPYC).", "PBEsol single point, with a search for lower electronic states, in the DFT code, 4 runs (120 to 128 atoms): 81 to 370 s each on 16 vCPUs (AMD EPYC, Intel Xeon).", "RPBE stresses of the perfect crystal, for its lattice, in the DFT code (1 atoms): 5 s on 16 vCPUs (AMD EPYC).", "RPBE single point, with a search for lower electronic states, in the DFT code, 4 runs (120 to 128 atoms): 82 to 691 s each on 16 vCPUs (AMD EPYC, Intel Xeon).", "r²SCAN single point, with a search for lower electronic states, in the DFT code, 2 runs (120 atoms): 70 to 74 s each on one H100.", "PBEsol single point, with a search for lower electronic states, in the DFT code, 2 runs (120 atoms): 27 s each on one H100.", "RPBE single point, with a search for lower electronic states, in the DFT code, 2 runs (120 atoms): 30 to 37 s each on one H100."]}